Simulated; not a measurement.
{"property": "local vibrational modes of a defect", "host": "polar orthorhombic HfO₂", "formula": "HfO2", "defect": "Mg on a site of Hf paired with Si on a site of Hf", "symbol": "Mg_Hf–Si_Hf", "charge": "-3", "space_group_of_the_host": "Pca2_1", "series": ["Local modes of Si on a site of Hf paired with another defect, in polar orthorhombic HfO₂", "Local modes of Mg_Hf–Si_Hf in polar orthorhombic HfO₂, by charge", "Local modes of Mg_Hf–Si_Hf(-3) across hosts"], "method": "Every value is calculated by DFT, and not measured, in the plane-wave PAW program VASP 6.6.1, and is in the meta-GGA r²SCAN unless it's under another method's name. The cell has 96 sites, on the lattice of r²SCAN in our DFT code, with one mean-value k-point, a cutoff of 500 eV and the PAW files Hf_sv_GW, Mg, O_GW_new and Si. Its charge has a uniform background, and its forces no correction for that. Each run began with a rough one in PBEsol, from neutral atoms, whose mismatch in charge can set off a BRMIX warning there. The form and spin that it starts from were the lowest at this charge in HSE06, in a search of many sites, shapes and spins in our DFT code, on an earlier build, in which this charge is stable for some Fermi levels. That leaves out states whose carrier spreads into the host's bands. Such a search misses a lower form in about 4% of cases. r²SCAN relaxed that start, and moved the light atom (Si#1) by ±0.02 Å along three axes. The other force constants began as the perfect supercell's in r²SCAN, with guessed springs for new bonds. Those that a local mode needs were then calculated, by further moves along it, until at least 95% of it lay along calculated moves. That analysis is by our own code. To compare methods, the screened hybrid HSE06 and the GGAs PBEsol and RPBE were each set to relax the defect in that cell, and to move it there along the highest of those modes, up to three (only the highest of a degenerate set), allowing for a small change in their shape. All keep that one lattice. Each method's own would change its values. There is no dispersion term, spin–orbit coupling, temperature or zero-point expansion of the lattice.", "lab_check": "For modes of heavier atoms, r²SCAN passed a check against 45 measured lines in semiconductors, with none in an oxide. It found no mode for one. Its harmonic values of the rest were 2.0% off on average and 9% at worst, and its changes between defects in one host were 8% off, with the right sign in 269 of the 270 that were over 3%. HSE06 was about 2% off, and PBEsol and RPBE 3 to 4% too low. Over both H and heavier atoms, 45 isotope shifts were 4.6% off. Most of the measured lines were read in abstracts, reviews and tables, and no mode in a gap of the host's bands was among them.", "known_error": "In 95 defects in oxides, nitrides and other crystals with wide gaps, a cell of about twice this size changed local modes by 0.5% on average and 2.6% at most, but for one that relaxed otherwise. A 2×2×2 k-mesh changed those of about 120 defects by 0.2% on average and 3% at most. Harder PAW files at 950 eV changed 115 defects' modes by 0.5% on average and 7% at most. Moving every atom changed three defects' by at most 0.2%. A mode near a band's edge can count as local in one cell and not in another, and one can be missed if it's weakly localised, above all in a gap, or if it lies mostly on a displaced neighbour. Under 1,000 cm⁻¹ HSE06's values, which come from its forces, are now and then rough. ", "definitions": "A local mode here lies outside the perfect crystal's phonon bands (over 1% above their top, or in a gap and 2.5% clear of them), and has at least 30% of its kinetic energy on the light atoms and their neighbours. The defect's other atoms may have modes of their own, which are given apart, and only where they were calculated and lie over 2% above the bands. The point group is that of the atoms within about 3 Å of the defect, to 0.05 Å. Modes that it makes degenerate are given as one, at their mean, since the cell's shape and its k-points can split them, and can lower the point group too. Wavenumbers are harmonic unless they're called anharmonic, and are for each element's commonest isotope. Whether a mode shows in infrared absorption or Raman scattering isn't calculated. A light atom's force constants and own wavenumbers are with every other atom held, along its three principal axes, and aren't lines of a spectrum. Its quartiles are those of the wavenumbers among which its kinetic energy along that axis is shared once all atoms move. Inside the host's bands these are rough, since they rest mostly on the perfect crystal's force constants, and are no sharp lines. A small v is a vacancy.", "structure_in_r²SCAN": {"shape": "One Mg lies on a 7-fold site of Hf, with 7 O at 2.09 to 2.54 Å. One Si lies 0.69 Å from a 7-fold site of Hf, with 3 O at 1.67 to 1.70 Å. Those two atoms are 3.18 Å apart.", "point_group": "C1", "atoms_Å": {"Si#1": "0.000 0.000 0.000", "O#2": "1.438 -0.380 -0.755", "O#3": "-1.028 -1.142 -0.660", "O#4": "0.267 -0.416 1.622", "Mg#5": "2.453 -2.030 0.043"}, "largest_force_left_eV/Å": 0.007}, "electrons_in_r²SCAN": {"net_spin_μB": 1, "moments_in_the_atoms'_spheres_μB": {"Si#1": 0.34, "O#2": 0.05, "O#3": 0.06}, "least_gap_within_one_spin_at_the_k_point_eV": 2.19, "energies_of_other_net_spins_above_it_unrelaxed_eV": {"3 μB": 5.03}}, "top_of_the_host's_phonon_bands_in_r²SCAN": "786 cm⁻¹, from the force constants of a perfect cell of 144 sites. Those lack the long-range field of the longest longitudinal optical waves, which may lie higher, or in a gap. Without that field a gap among the optical bands can also close, and a mode in it then isn't listed.", "local_modes": [{"r²SCAN_wavenumber_cm⁻¹": 840, "degeneracy": 1, "lies": "7% above the host's phonon bands", "motion": "It mainly stretches O#3–Si#1.", "shares_of_its_kinetic_energy": {"O#3": 0.63, "Si#1": 0.19}, "moves_for_a_longest_of_1": {"Si#1": "0.25 0.28 0.18", "O#2": "0.11 -0.01 -0.08", "O#3": "-0.66 -0.68 -0.33", "O#4": "-0.05 -0.06 0.03"}, "changes_of_bonds_with_those_moves": {"Si#1–O#3": 1.42, "Si#1–O#4": -0.11}, "isotopes_in_r²SCAN": [{"change": "³⁰Si in place of ²⁸Si at Si#1", "wavenumber_cm⁻¹": 834, "shift_cm⁻¹": -5.2}, {"change": "¹⁸O in place of ¹⁶O at O#3", "wavenumber_cm⁻¹": 811, "shift_cm⁻¹": -28.4}], "by_method_cm⁻¹": {"r²SCAN": 840, "HSE06": 848, "PBEsol": 787, "RPBE": 793}, "methods'_range_as_%_of_their_mean": 7.4}, {"r²SCAN_wavenumber_cm⁻¹": 818, "degeneracy": 1, "lies": "4% above the host's phonon bands, but so near them that the longest longitudinal optical waves, which the cell lacks, may reach it", "motion": "It mainly stretches O#2–Si#1.", "shares_of_its_kinetic_energy": {"O#2": 0.6, "Si#1": 0.28}, "moves_for_a_longest_of_1": {"Si#1": "-0.45 0.06 0.24", "O#2": "0.87 -0.17 -0.46"}, "changes_of_bonds_with_those_moves": {"Si#1–O#2": 1.51, "Si#1–O#3": -0.14, "Si#1–O#4": -0.14}, "isotopes_in_r²SCAN": [{"change": "³⁰Si in place of ²⁸Si at Si#1", "wavenumber_cm⁻¹": 811, "shift_cm⁻¹": -7.5}, {"change": "¹⁸O in place of ¹⁶O at O#2", "no_value": "It then mixes with other modes, or no longer counts as local."}], "by_method_cm⁻¹": {"r²SCAN": 818, "HSE06": 831, "PBEsol": 773, "RPBE": 776}, "methods'_range_as_%_of_their_mean": 7.3}], "light_atoms_in_r²SCAN": [{"atom": "Si#1", "neighbours_Å": {"O#2": 1.668, "O#3": 1.673, "O#4": 1.696}, "principal_axes": [{"axis": "0.95 0.28 0.12", "force_constant_eV/Å²": 31.1, "own_wavenumber_cm⁻¹": 550, "quartiles_cm⁻¹": [300, 380, 820]}, {"axis": "-0.15 0.09 0.98", "force_constant_eV/Å²": 30.0, "own_wavenumber_cm⁻¹": 540, "quartiles_cm⁻¹": [290, 420, 760]}, {"axis": "0.27 -0.95 0.13", "force_constant_eV/Å²": 18.8, "own_wavenumber_cm⁻¹": 427, "quartiles_cm⁻¹": [210, 350, 470]}]}], "bonds_by_method_Å": {"mean from Si#1 to O#2, O#3 and O#4": {"r²SCAN": 1.679, "HSE06": 1.674, "PBEsol": 1.701, "RPBE": 1.703}}, "host_crystal": {"primitive_cell_Å": ["0.0000 5.0301 0.0000", "0.0000 0.0000 5.0588", "5.2461 0.0000 0.0000"], "supercell_matrices": {"96 sites": [[0, 0, 2], [1, 2, 0], [-2, 0, 1]]}}, "run_times": ["r²SCAN relaxation, force constants and local modes, in VASP, in the small cell (96 atoms): 5,511 s on 32 vCPUs (AMD EPYC).", "HSE06 relaxation and displacements, in VASP, in the small cell (96 atoms): 14,556 s on 32 vCPUs (Intel Xeon).", "PBEsol relaxation and displacements, in VASP, in the small cell (96 atoms): 2,693 s on 32 vCPUs (AMD EPYC).", "RPBE relaxation and displacements, in VASP, in the small cell (96 atoms): 2,407 s on 32 vCPUs (AMD EPYC).", "r²SCAN single point at another spin, in VASP, in the small cell (96 atoms): 241 s on 32 vCPUs (Intel Xeon)."]}